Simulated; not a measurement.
{"reaction": "Mo(CH2CHCH2)Cp(CO)2 + SiCl4 → MoCpCl(CO)2 + SiCl3CH2CHCH2", "what": "Exchange of ligands in the gas: CH2CHCH2 on Mo changes places with Cl on the Si of SiCl4.", "abbreviations": {"Cp": "cyclopentadienyl, C5H5", "CH2CHCH2": "allyl"}, "about": "One reaction of two uncharged molecules in the gas. The first is a precursor for atomic layer or chemical vapour deposition, a fragment of one or the product of its earlier exchanges, and the other a co-reactant, etchant, by-product or radical that it may meet. Such reactions run where doses overlap, and are only analogues of those on a surface. The reaction was listed by rule, so the same pair may react faster in another way, and its molecules may never have been made. Each is taken as a monomer, though some, such as BH3 and many of Al's, dimerise. Formulas show which atoms are joined, and no multiple bonds.", "method": {"program": "PySCF 2.15.1, in Gaussian basis sets with density fitting. Elements beyond Kr have scalar-relativistic core potentials, and lighter ones no relativity.", "search": "The learned potential OrbMol-v2 searched each molecule's shapes, conformers and spins. It sought the path from random guesses with the bonds half made, and by drawing the free molecules together, and followed each saddle down on both sides. Isomers of one complex are taken to interconvert freely.", "structures": "The lowest few forms of each molecule and the lowest path's saddles were relaxed in ωB97X-D3(BJ), in def2-TZVP with def2-SVP on C and H. So were that path's intermediates, and the reactants' complex and the deepest one where the potential binds them by over 34 kJ/mol, in one whole spin. That functional also gave the harmonic vibrations (by finite differences), the dipoles, the Mayer bond orders and the Hirshfeld charges, whose free atoms are spherical, spin-restricted Hartree–Fock ones.", "energies": "Single points on those structures in def2-TZVPD, with no counterpoise correction. ωB97M-V is the main method, and each molecule has the spin that is lowest in it. Open shells are unrestricted, and so is a singlet saddle, pair's complex or molecule with a partly filled d shell, where ωB97X-D3(BJ) finds that lower. Those states were tested for stability only in that functional, from which the others start. The d⁰ molecules of Cr, Ru and Os were tested too, unless a doubt says otherwise, but are taken as open shells only where all four functionals prefer that by 8 kJ/mol or more, since exact exchange favours it. Other singlet molecules are restricted and untested. r²SCAN has no exact exchange, and usually puts barriers too low. Spin–orbit coupling is left out, but for the levels of free O, OH and halogen atoms, which are from separate first-order PBE0 runs in our DFT code.", "thermal_terms": "Ideal gases at 1 bar, of rigid rotors with unscaled harmonic vibrations, each in one conformer. The entropy of modes under about 100 cm⁻¹ is damped by Grimme's formula. All the methods share these terms.", "rates": "Transition-state theory from the free reactants over each saddle, with Eckart's tunnelling. That is in series with their meeting, as hard spheres 5 Å across, and with the products' parting, by detailed balance with such a meeting (or for a single product, with its falling apart at kT/h). They're forward rates, in the limit of high pressure, with any complex in a steady state. An error of 10 kJ/mol changes one eightfold at 300 °C. The shared entropies' error can be tenfold too, and isn't in the spread."}, "known_errors": ["Against measurements on small molecules, ωB97M-V missed three of our five marks. Its reaction enthalpies are off by 7 kJ/mol on average (8%) in 27 cases with no transition metal, which passed, and by 20 (24%) in 14 with one, which missed. Its 16 rates of abstraction are off threefold on average, which passed. Its 12 other rates are off twentyfold, and their changes between like cases by 106%, which missed. The worst are its only two of transition metals: Ti(NMe2)4 with NH3 is ten million times too slow, for no known reason, and Fe(CO)4 with H2, which changes spin, 20,000 times too fast. Its 20 activation energies are off by 7 kJ/mol (42%), which missed. In that order CCSD(T), which lacks that Ti case, is off by 6%, 16%, elevenfold, eightfold and 21%. Four more cases have no calculated rate. Nearly all the rates are of silanes and germanes, and none is of Mo, W, Ru, Rh or Ir, nor of an exchange between centres, a silylation, an addition to an oxo or a transfer of O.", "In 47 random cases with a rate, most of them small, a separate search from other random starts gave one over ten times higher in 1 (2%), by 300,000 times, and over ten times lower in 2.", "DFT refines only the potential's lowest saddle for a stage, unless that fails. "], "molecules": {"Mo(CH2CHCH2)Cp(CO)2": {"spin": "singlet", "reacting_bonds": ["Mo–C 2.20 Å, order 0.59; summed over that group's 3 donor atoms, 1.98"], "charges_e": ["Mo +0.38"], "dipole_D": 3.95, "symmetry_number": 1}, "SiCl4": {"spin": "singlet", "reacting_bonds": ["Si–Cl 2.02 Å, order 1.25"], "charges_e": ["Si +0.34"], "dipole_D": 0.01, "symmetry_number": 12}, "MoCpCl(CO)2": {"spin": "singlet", "other_spins_over_it_kJ_mol": {"triplet": {"ωB97M-V": 5.5, "PW6B95-D3(BJ)": 12.5, "PBE0-D3(BJ)": 7.4, "r²SCAN-D4": 6.7}}, "reacting_bonds": ["Mo–Cl 2.31 Å, order 0.99"], "charges_e": ["Mo +0.41"], "dipole_D": 5.04, "symmetry_number": 1}, "SiCl3CH2CHCH2": {"spin": "singlet", "reacting_bonds": ["Si–C 1.85 Å, order 1.10"], "charges_e": ["Si +0.36"], "dipole_D": 1.86, "symmetry_number": 1}}, "reaction_enthalpy_at_298_K_kJ_mol": {"ωB97M-V": 82.7, "PW6B95-D3(BJ)": 89.6, "PBE0-D3(BJ)": 92.7, "r²SCAN-D4": 89.4, "range": "10.0 kJ/mol, 11% of their mean size", "signs": "agree"}, "of_which_zero_point_kJ_mol": -5.2, "reaction_entropy_at_298_K_J_mol_K": 56.4, "ωB97M-V_reaction_free_energy_at_1_bar_kJ_mol": {"100 °C": 62.3, "200 °C": 57.8, "300 °C": 53.3, "400 °C": 49.0}, "paths": [{"whole_spin": "singlet", "tries": 208, "path": "The lowest found. A lower one may exist.", "stages": [{"saddle_between": "the reactants' complex and the products' complex, by descents in DFT", "imaginary_mode_cm-1": "117i", "enthalpy_over_the_free_reactants_at_298_K_kJ_mol": {"ωB97M-V": 159.9, "PW6B95-D3(BJ)": 162.1, "PBE0-D3(BJ)": 159.9, "r²SCAN-D4": 164.5, "range": "4.6 kJ/mol, 3% of their mean size", "signs": "agree"}, "of_which_zero_point_kJ_mol": 2.3, "entropy_at_298_K_J_mol_K": -179.4, "parting": ["Mo–C 2.15 Å, order 0.77; summed over that group's 3 donor atoms, 1.55", "Si–Cl 2.93 Å, order 0.27"], "forming": ["Mo–Cl 3.53 Å, order 0.10", "Si–C 1.89 Å, order 0.98"], "other_bonds_between_the_two": ["C–Cl 2.54 Å, order 0.24"], "charge_on_the_first_reactants_atoms_e": 0.43, "structure_Å": "Mo 0.00 0.00 0.00; C -1.43 1.80 -0.30; H -1.56 1.91 -1.38; H -2.33 1.86 0.32; C -0.20 2.12 0.32; H -0.18 2.51 1.34; C 1.04 2.23 -0.51; H 1.92 2.38 0.13; H 1.21 1.32 -1.16; C 0.88 -0.03 2.17; H 0.88 0.83 2.84; C 1.94 -0.43 1.32; H 2.89 0.10 1.19; C 1.56 -1.61 0.64; H 2.17 -2.16 -0.08; C 0.25 -1.96 1.08; H -0.31 -2.85 0.77; C -0.18 -0.97 2.02; H -1.12 -0.99 2.59; C -1.85 -0.52 -0.35; O -2.92 -0.88 -0.52; C 0.15 -0.81 -1.90; O 0.25 -1.63 -2.69; Cl 2.57 3.49 -3.12; Si 1.06 3.63 -1.78; Cl -0.67 4.41 -2.50; Cl 1.69 5.16 -0.50; Cl 0.04 1.32 -3.28"}], "lowest_complexes_found": [{"what": "the products' complex", "enthalpy_over_the_free_reactants_at_298_K_kJ_mol": {"ωB97M-V": -6.5, "PW6B95-D3(BJ)": 1.0, "PBE0-D3(BJ)": -1.3, "r²SCAN-D4": 4.5, "range": "11.0 kJ/mol, of values near zero", "signs": "differ"}, "entropy_at_298_K_J_mol_K": -163.7, "parting": ["Mo–C 2.27 Å, order 0.65; summed over that group's 3 donor atoms, 1.35", "Si–Cl 4.80 Å, order 0.00"], "forming": ["Mo–Cl 2.49 Å, order 0.89", "Si–C 1.85 Å, order 1.12"], "charge_on_the_first_reactants_atoms_e": 0.29}]}], "rates": {"°C": [100, 200, 300, 400], "log10_rate_constant_cm3_per_molecule_and_s": {"ωB97M-V": [-38.3, -33.5, -30.3, -28.1], "PW6B95-D3(BJ)": [-38.6, -33.7, -30.5, -28.3], "PBE0-D3(BJ)": [-38.3, -33.5, -30.3, -28.1], "r²SCAN-D4": [-38.9, -34.0, -30.8, -28.5], "range": [0.6, 0.5, 0.5, 0.4]}, "ωB97M-V_log10_chance_per_collision": [-28.6, -23.9, -20.8, -18.6], "ωB97M-V_limited_at_300_°C_by": "a saddle", "ωB97M-V_tunnelling_factor_at_the_highest_saddle": [1.0, 1.0, 1.0, 1.0]}, "doubts": ["Some of these results are doubtful; see the notes after them."], "notes_on_the_results": {"doubts": ["On the potential the singlet saddle's descent towards the reactants stops in a strained form, about 145 kJ/mol over them. The way between the two wasn't sought, so the barrier may be higher."]}, "run_times": ["search over shapes, conformers and spins, with the learned potential OrbMol-v2, 4 runs (5 to 23 atoms): 10 to 249 s each on 4 vCPUs (AMD EPYC, Intel Xeon).", "ωB97X-D3(BJ) relaxations and vibrations, and single points in four functionals, in PySCF, 4 runs (5 to 23 atoms): 105 to 6,426 s each on 8 vCPUs (AMD EPYC, Intel Xeon).", "search for a reaction's path, with the learned potential OrbMol-v2, 2 runs (28 atoms): 1,377 to 1,895 s each on 16 vCPUs (AMD EPYC, Intel Xeon).", "ωB97X-D3(BJ) saddle search and vibrations, and single points in four functionals, in PySCF (28 atoms): 12,379 s on 32 vCPUs (AMD EPYC).", "ωB97X-D3(BJ) relaxation of a complex, its vibrations, and single points in four functionals, in PySCF (28 atoms): 7,743 s on 32 vCPUs (AMD EPYC)."]}